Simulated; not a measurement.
{"formula": "La2Ru3IrGe4", "space_group": "P-4m2", "property": "plasma frequency and Fermi velocity", "method": {"name": "r²SCAN", "program": "The DFT code and BoltzTraP2 26.3.1", "known_error": "In our tests on 28 metals, its plasma frequencies missed the measured ones by 13% in the median and were mostly too high, most of all in the magnets Fe and FeSn, at 1.7 and 2.6 times the measured."}, "notes": ["BoltzTraP2 interpolated the bands from 126 irreducible k-points. The sums over the Fermi surface are at 300 K, without spin–orbit coupling. The plasma frequency is Drude's, unscreened. All electrons are taken to have one mean free path λ, which isn't calculated. Correlations that make electrons heavier are left out."], "values": {"plasma_frequency_eV": 3.79, "rms_fermi_velocity_1e5_m_per_s": 5.03, "resistivity_times_mean_free_path_1e-16_ohm_m2": 19.1, "lowest_plasma_frequency_eV": 3.01, "highest_plasma_frequency_eV": 5.01, "resistivity_times_mean_free_path_along_best_axis_1e-16_ohm_m2": 13.1, "resistivity_times_mean_free_path_along_worst_axis_1e-16_ohm_m2": 24.9}, "structure": {"cell": {"a": 4.281, "c": 10.26}, "sites": [["La", "2g", 0, 0.5, 0.2465], ["Ru", "1a", 0, 0, 0], ["Ru", "1b", 0.5, 0.5, 0], ["Ru", "1c", 0.5, 0.5, 0.5], ["Ir", "1d", 0, 0, 0.5], ["Ge", "2g", 0, 0.5, 0.6179], ["Ge", "2g", 0, 0.5, 0.8873]], "relaxed_in": "r²SCAN", "starting_structure": "a guess, made by putting other elements into another crystal's structure, and relaxing or resizing it with learned potentials"}, "ground_state": {"method": "r²SCAN", "program": "dft", "energy_above_hull_meV_per_atom": 0, "magnetic_order": "none"}, "notes_on_the_results": {"notes": ["The plasma frequency is 3.01 eV in the ab plane and 5.01 along c, with a root mean square of 3.79. On their own k-mesh, these sums have 0.41 states per eV and atom at the Fermi level.", "The resistivity times λ is 24.9 × 10⁻¹⁶ Ω m² in the ab plane and 13.1 along c, with a harmonic mean of 19.1."]}, "run_times": {"this_property": ["r²SCAN single point with band energies (10 atoms, 256 k-points, bands at 50 k-points): 25 s on 4 vCPUs (AMD EPYC).", "r²SCAN single point with band energies, 2 runs (10 atoms, 256 k-points): 15 s (bands at 126 k-points) and 30 s (bands at 320 k-points) on 16 vCPUs (AMD EPYC).", "BoltzTraP2, band interpolation and Boltzmann transport, 2 runs (10 atoms, 7 bands): 4 s (50 irreducible k-points) and 5 s (126 irreducible k-points) on 4 vCPUs (AMD EPYC).", "Together these used 14 vCPU-minutes."]}}